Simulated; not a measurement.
{"formula": "Y2Pd5Sn2", "space_group": "P4/mmm", "property": "orbital make-up of the electronic states", "method": {"name": "r²SCAN, with Löwdin's projections of the states", "program": "our DFT code", "known_error": "In our tests on 61 crystals, our DFT code and VASP agreed within 0.05 eV on a centre and 1 point on a share nine times in ten, but another choice of orbitals often changes a share by 10 to 60% of itself, and typically moves a centre by 0.1 eV, or by 0.3 for an early metal's d and 0.7 for a metal's p."}, "notes": ["Our DFT code projects the states on free atoms' orbitals, made orthogonal by Löwdin's method, and our own script averages over energy, so counts and shares are approximate.", "A shell's centre is the mean energy of the middle 80% of its filled states, over all its element's atoms, and its marks are the means around their 10% and 90% points. Its count includes its share of the bonds, so a formally empty shell has one too.", "Energies are from the Fermi level, and states are counted down to −12 eV, or −17 for Y 4d, Sn 5s and Sn 5p. A shell may have gaps between its marks, so its centre is a mean and needn't be a level. Weight in a distant band can pull a mark far out, and the centre too.", "Densities of states are of both spins, and are converged to about 5%, except beside narrow peaks and in dips. Those at the Fermi level are averaged over about 0.1 eV, so beside a steep edge they take in its tail.", "The rest of the states lies in shells that aren't named, such as most elements' outer s, or in no orbital, as between the atoms. Most metals' empty p shells aren't projected on, so their neighbours' counts and shares take in part of that weight.", "The d shell of Y is wide enough to take in part of the neighbours' states, so its weight in the filled states and at the Fermi level can be too high.", "These states are calculated without spin–orbit coupling, which would split Sn 5p."], "values": {"filled_shells": {"Y 4d": {"electrons_per_atom": 1.9, "centre_eV": -2.56, "lower_mark_eV": -5.5, "upper_mark_eV": -0.3}, "Pd 4d": {"electrons_per_atom": 9.4, "centre_eV": -3.05, "lower_mark_eV": -4.4, "upper_mark_eV": -1.6}, "Sn 5s": {"electrons_per_atom": 1.3, "centre_eV": -8.29, "lower_mark_eV": -9.8, "upper_mark_eV": -3.5}, "Sn 5p": {"electrons_per_atom": 2.9, "centre_eV": -3.21, "lower_mark_eV": -5.8, "upper_mark_eV": -0.5}}, "states_at_the_fermi_level_per_eV_per_atom": 0.38, "mean_states_per_eV_per_atom_in_ranges_from_the_fermi_level": {"−1.5 to 0 eV": 0.57, "−0.3 to 0 eV": 0.41, "0 to 0.3 eV": 0.35, "0 to 1.5 eV": 0.42}, "shares_at_the_fermi_level_percent": {"Y 4d": 31, "Pd 4d": 29, "Sn 5p": 28, "Sn 5s": 1, "the rest": 11}, "states_at_the_fermi_level_per_eV_per_atom_of_its_element": {"Y 4d": 0.52, "Pd 4d": 0.2, "Sn 5s": 0.022, "Sn 5p": 0.47}}, "structure": {"cell": {"a": 4.315, "c": 9.526}, "sites": [["Y", "1a", 0, 0, 0], ["Y", "1b", 0, 0, 0.5], ["Pd", "1c", 0.5, 0.5, 0], ["Pd", "4i", 0, 0.5, 0.2024], ["Sn", "2h", 0.5, 0.5, 0.3556]], "relaxed_in": "r²SCAN", "starting_structure": "a guess, made by putting other elements into a known structure and scaling its cell"}, "ground_state": {"method": "r²SCAN", "program": "our DFT code", "energy_above_hull_meV_per_atom": 113, "magnetic_order": "none"}, "notes_on_the_results": {"notes": ["Within 1.5 eV of the Fermi level the density of states, per eV and atom and averaged over about 0.1 eV, is highest (0.95) at −1.40 eV. Within 1.5 eV of the Fermi level it is lowest (0.24) at +0.50 eV."]}, "run_times": {"this_property": ["Our DFT code, r²SCAN single point with density of states (9 atoms, 256 k-points, 1,575-point k-mesh for the density of states): 14 s on 16 vCPUs (AMD EPYC)."]}}